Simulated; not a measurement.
{"material": "P2₁/c Ba₃P₁₄(010) on P4₂/mnm MnF₂(100)", "family": "junctions of semiconductors and insulators", "design": {"substrate": "MnF2", "film": "Ba3P14", "fit": 1}, "method": "One abrupt interface between two stoichiometric slabs in vacuum, at 0 K, with the film strained to the substrate. Indices are on the axes of each space group's standard setting. Each crystal was relaxed beforehand in r²SCAN+rVV10 in VASP. The learned potential PET-MAD ranked its faces and endings, and with D3 chose the arrangement, and but for magnetic metals and some other magnets set the film's thinning and inner displacements and each slab's far face, which DFT holds as they are. r²SCAN+rVV10 in our DFT code (PAW, 480 eV, dipole correction) relaxed up to 6 Å on each side of the interface, and the same atoms of each slab alone, for up to three pairs of endings. The values are those of the pair with the highest work of separation less the cost of its two cuts, which is the potential's less what the bare slabs gain in DFT. Band edges are those of the unstrained bulk crystals in HSE06, plus any spin–orbit shift from r²SCAN in VASP, lined up by the atoms' potentials in each slab's middle, and followed to the interface along any field there.", "check_against_measurements": {"summary": "The valence offsets were compared with published measurements on 103 pairs, whatever face was measured, and the conduction offsets on 40, many of them derived from measured gaps. They were 0.91 and 0.93 eV off (root mean square). Half of the valence offsets were within 0.38 eV, but 19 missed by over 1 eV, and the worst by 3.9 eV. Sorted afterwards, those with a face that is said to be made neutral by a partly filled plane, or with a warning of a field, did no better than predicting no change, and those with a gap of over 6 eV were about 1.2 eV off. The work and the dipole are unchecked. About a fifth of the library was added after this comparison: most of its magnets, ordered alloys and semimetals, every crystal of over 24 atoms, and those with Pr, Nd or a noble gas.", "properties": {"valence offset": {"bar": "missed, with a mean error in a change of 0.92 eV, against a bar of 0.35 and 1.76 for predicting no change", "least_change_taken_as_resolved": "0.95 eV"}, "conduction offset": {"bar": "missed, with a mean error in a change of 0.70 eV, against a bar of 0.35 and 1.42 for predicting no change", "least_change_taken_as_resolved": "0.95 eV"}}}, "warnings": ["HSE06 can miss a magnet's gap by over 1 eV. It makes those of iron(III)'s and chromium(III)'s oxides too wide, and those of manganese(II)'s compounds too narrow.", "Only those faces of Ba₃P₁₄ that have small cells were tried, so it may have one of lower energy.", "Nothing tests how far the two crystals would react in time, or whether this interface could be grown. Other faces, endings or oxygen contents can give very different values."], "caution": "Some of these results are doubtful; see the notes after them.", "substrate": {"formula": "MnF2", "space_group": "P4_2/mnm", "lattice_lengths_A": [4.835, 4.835, 3.29], "face": "(100)", "cells_in_the_ending": 1, "outer_planes_before_relaxing": "F, Mn at 0.9 Å, F at 1.9 Å, F at 2.4 Å", "on_the_relaxed_bare_face": "each element's outermost atom lies at a depth of 0.0 Å for F and 0.9 Å for Mn", "space_group_note": "The group is that without the spins. The cell was relaxed in a magnetic order of lower symmetry.", "hse06_gap_eV": 4.82, "r2scan_rvv10_gap_without_spin_orbit_coupling_eV": 2.88, "spin_orbit_coupling_included": false, "bare_ionisation_energy_eV": 7.56, "bare_electron_affinity_eV": 2.75}, "film": {"formula": "Ba3P14", "space_group": "P2_1/c", "lattice_lengths_A": [6.536, 12.994, 11.892], "face": "(010)", "cells_in_the_ending": 1, "outer_planes_before_relaxing": "P, P at 0.8 Å, P at 1.2 Å, BaP at 1.6 Å (the cut goes through a plane of P₂, and leaves it partly filled, with P)", "on_the_relaxed_bare_face": "each element's outermost atom lies at a depth of 0.0 Å for P and 1.9 Å for Ba", "note": "The lattice lengths are the unstrained crystal's, and the bare levels the strained film's.", "hse06_gap_eV": 2.43, "r2scan_rvv10_gap_without_spin_orbit_coupling_eV": 1.98, "spin_orbit_coupling_included": true, "bare_ionisation_energy_eV": 5.94, "bare_electron_affinity_eV": 3.5}, "fit": "1 cell of Ba₃P₁₄(010) on 4 of MnF₂(100), with [100] along [001], in 63.6 Å² and 147 atoms; the film is strained by +0.7% and −3.2% in the plane and +1.1% along its normal", "values": {"valence_offset_eV": 0.84, "conduction_offset_eV": -1.54, "work_of_separation_J_per_m2": 0.6, "shortest_distance_across_A": 2.52, "interface_dipole_eV": -0.79, "alignment": "straddling (type I), with the lower conduction edge in Ba₃P₁₄ and the higher valence edge in Ba₃P₁₄"}, "standard_errors": {}, "definitions": {"valence_offset_eV": "The film's valence edge less the substrate's.", "conduction_offset_eV": "The film's conduction edge less the substrate's.", "work_of_separation_J_per_m2": "The energy to part the interface into two relaxed slabs, with the film still strained.", "shortest_distance_across_A": "The shortest distance between an atom of the substrate and one of the film.", "interface_dipole_eV": "How far joining raises the film's levels against the substrate's, from where a common vacuum level puts them."}, "search": ["the learned potential PET-MAD, with D3's dispersion, relaxed 32 placings, and has a work of separation of 0.62 J/m² for this one", "MnF₂ ends, before relaxing and in one cell of its face, in F, Mn at 0.9 Å, F at 1.9 Å, F at 2.4 Å", "Ba₃P₁₄ ends, before relaxing and in one cell of its face, in P, P at 0.8 Å, P at 1.2 Å, BaP at 1.6 Å (the cut goes through a plane of P₂, and leaves it partly filled, with P)", "the potential has no spin, and was given Zn in place of Mn", "in the search, magnetic MnF₂ kept its bulk's structure throughout"], "other_endings": [], "bonding": "shortest distance across 2.52 Å (Ba–F, the film's atom first); contacts within 1.17 times their covalent radii and 0.7 Å of both atoms' shortest: Ba–F 3.1 per nm² at 2.52–2.67 Å, P–Mn 4.7 per nm² at 2.55–2.84 Å", "magnetism": ["bulk MnF₂ is antiferromagnetic, with 4.6 µB on Mn, which came lowest from 7 collinear starts in VASP's r²SCAN before it was relaxed, by 15 meV for each magnetic atom; longer and non-collinear orders weren't tried, and the real crystal's may differ", "in our DFT code's spheres, which differ from VASP's, its magnetic atoms nearest the interface have 4.0 to 4.1 µB on Mn, against 4.1 µB on Mn at the bare face; inside the slab they have 4.2 µB on Mn", "MnF₂'s cells are counted as magnetic ones, and its slab's moments needn't cancel", "with spins started as in the bulk, the joined cell has 0.0 µB, and its parts 0.0"], "moments_of_the_structures_atoms_bohr_magnetons": [-0.07, -4.18, -0.02, 0.02, 4.2, 0.03, -0.03, -4.2, -0.03, 0.03, 4.2, 0.03, -0.03, -4.2, -0.03, 0.03, 4.19, 0.02, -0.03, -4.17, -0.01, 0.01, 4.01, 0.05, -0.07, -4.18, -0.02, 0.02, 4.2, 0.03, -0.03, -4.2, -0.03, 0.03, 4.2, 0.03, -0.03, -4.2, -0.03, 0.03, 4.2, 0.03, -0.02, -4.24, -0.02, 0.04, 4.12, 0.05, -0.07, -4.18, -0.02, 0.02, 4.2, 0.03, -0.03, -4.2, -0.03, 0.03, 4.2, 0.03, -0.03, -4.2, -0.03, 0.03, 4.2, 0.03, -0.04, -4.16, -0.02, 0.01, 4.14, 0.06, -0.07, -4.18, -0.02, 0.02, 4.2, 0.03, -0.03, -4.2, -0.03, 0.03, 4.2, 0.03, -0.03, -4.2, -0.03, 0.03, 4.2, 0.03, -0.02, -4.17, -0.03, 0.04, 4.08, 0.08, -0.0, 0.0, -0.0, -0.0, -0.0, -0.0, 0.0, 0.0, 0.0, 0.0, 0.0, 0.0, 0.0, 0.0, 0.0, 0.0, 0.0, 0.0, 0.0, 0.0, 0.0, 0.0, 0.0, 0.0, 0.0, 0.0, 0.0, 0.0, 0.0, 0.0, 0.0, 0.0, 0.0, 0.0, 0.0, 0.0, 0.0, 0.0, 0.0, 0.0, 0.0, 0.0, 0.0, 0.01, 0.0, 0.01, 0.01, 0.0, 0.0, 0.01, 0.01], "structure": {"cell_A": [[6.579, 0.0, 0.0], [0.0, 9.671, 0.0], [0.0, 0.0, 53.76]], "symbols": "F Mn F F Mn F F Mn F F Mn F F Mn F F Mn F F Mn F F Mn F F Mn F F Mn F F Mn F F Mn F F Mn F F Mn F F Mn F F Mn F F Mn F F Mn F F Mn F F Mn F F Mn F F Mn F F Mn F F Mn F F Mn F F Mn F F Mn F F Mn F F Mn F F Mn F F Mn F F Mn F P P P Ba P P P P Ba P P P P Ba P P P P P P Ba P P P P Ba P P P P Ba P P P P P P Ba P P P P Ba P P P P Ba P P P", "substrate_atoms": 96, "positions_from_the_learned_potential_A": [[0.0, 1.47, 6.67], [1.64, 2.42, 7.62], [0.0, 3.37, 8.57], [1.64, 0.95, 9.09], [0.0, 4.84, 10.04], [1.64, 3.89, 10.98], [0.0, 1.47, 11.51], [1.64, 2.42, 12.45], [0.0, 3.37, 13.4], [1.64, 0.95, 13.92], [0.0, 4.84, 14.87], [1.64, 3.89, 15.82], [0.0, 1.47, 16.34], [1.64, 2.42, 17.29], [0.0, 3.37, 18.24], [1.64, 0.95, 18.76], [0.0, 4.84, 19.71], [1.64, 3.89, 20.65], [0.0, 1.47, 21.18], [1.64, 2.42, 22.12], [0.0, 3.37, 23.07], [1.64, 0.95, 23.59], [0.0, 0.0, 24.54], [1.64, 3.89, 25.49], [0.0, 6.31, 6.67], [1.64, 7.25, 7.62], [0.0, 8.2, 8.57], [1.64, 5.78, 9.09], [0.0, 9.67, 10.04], [1.64, 8.72, 10.98], [0.0, 6.31, 11.51], [1.64, 7.25, 12.45], [0.0, 8.2, 13.4], [1.64, 5.78, 13.92], [0.0, 9.67, 14.87], [1.64, 8.72, 15.82], [0.0, 6.31, 16.34], [1.64, 7.25, 17.29], [0.0, 8.2, 18.24], [1.64, 5.78, 18.76], [0.0, 0.0, 19.71], [1.64, 8.72, 20.65], [0.0, 6.31, 21.18], [1.64, 7.25, 22.12], [0.0, 8.2, 23.07], [1.64, 5.78, 23.59], [0.0, 4.84, 24.54], [1.64, 8.72, 25.49], [3.29, 1.47, 6.67], [4.93, 2.42, 7.62], [3.29, 3.37, 8.57], [4.93, 0.95, 9.09], [3.29, 4.84, 10.04], [4.93, 3.89, 10.98], [3.29, 1.47, 11.51], [4.93, 2.42, 12.45], [3.29, 3.37, 13.4], [4.93, 0.95, 13.92], [3.29, 4.84, 14.87], [4.93, 3.89, 15.82], [3.29, 1.47, 16.34], [4.93, 2.42, 17.29], [3.29, 3.37, 18.24], [4.93, 0.95, 18.76], [3.29, 4.84, 19.71], [4.93, 3.89, 20.65], [3.29, 1.47, 21.18], [4.93, 2.42, 22.12], [3.29, 3.37, 23.07], [4.93, 0.95, 23.59], [3.29, 0.0, 24.54], [4.93, 3.89, 25.49], [3.29, 6.31, 6.67], [4.93, 7.25, 7.62], [3.29, 8.2, 8.57], [4.93, 5.78, 9.09], [3.29, 9.67, 10.04], [4.93, 8.72, 10.98], [3.29, 6.31, 11.51], [4.93, 7.25, 12.45], [3.29, 8.2, 13.4], [4.93, 5.78, 13.92], [3.29, 9.67, 14.87], [4.93, 8.72, 15.82], [3.29, 6.31, 16.34], [4.93, 7.25, 17.29], [3.29, 8.2, 18.24], [4.93, 5.78, 18.76], [3.29, 0.0, 19.71], [4.93, 8.72, 20.65], [3.29, 6.31, 21.18], [4.93, 7.25, 22.12], [3.29, 8.2, 23.07], [4.93, 5.78, 23.59], [3.29, 4.84, 24.54], [4.93, 8.72, 25.49], [5.59, 3.1, 47.09], [0.52, 1.78, 46.19], [5.9, 9.64, 45.84], [6.28, 5.51, 45.15], [4.06, 2.93, 45.61], [4.28, 0.87, 44.75], [0.68, 2.69, 44.16], [5.17, 2.59, 43.59], [1.28, 9.41, 43.3], [3.86, 6.31, 43.24], [1.84, 6.28, 42.53], [4.94, 8.01, 42.26], [5.16, 5.89, 41.45], [2.67, 3.22, 41.36], [3.5, 8.98, 40.99], [2.25, 7.22, 40.56], [0.45, 1.0, 40.4], [3.75, 5.83, 39.79], [5.53, 2.39, 39.63], [0.2, 4.15, 39.2], [5.95, 8.08, 38.81], [1.87, 1.07, 38.78], [1.62, 3.17, 37.92], [5.15, 1.42, 37.67], [0.6, 1.44, 36.94], [4.56, 4.49, 36.81], [1.96, 7.56, 36.69], [3.98, 7.57, 35.95], [0.93, 5.84, 35.7], [0.68, 7.95, 34.87], [3.19, 0.93, 34.82], [2.34, 4.86, 34.41], [3.6, 6.62, 34.0], [5.38, 3.17, 33.83], [2.09, 8.01, 33.23], [0.31, 1.79, 33.06], [5.58, 0.04, 32.68], [6.56, 5.7, 32.22], [3.96, 3.15, 32.2], [4.14, 1.0, 31.41], [0.68, 2.68, 31.06], [5.21, 2.69, 30.39], [1.24, 9.24, 30.36], [4.56, 6.39, 29.64], [2.41, 6.23, 29.53], [5.1, 8.3, 28.59], [5.29, 6.43, 27.42], [3.27, 3.53, 27.64], [3.28, 9.24, 28.0], [2.08, 7.42, 27.68], [3.44, 6.41, 26.37]], "relaxed_positions_A": [[0.0, 1.47, 6.67], [1.64, 2.42, 7.62], [0.0, 3.37, 8.57], [1.64, 0.95, 9.09], [0.0, 4.84, 10.04], [1.64, 3.89, 10.98], [0.0, 1.47, 11.51], [1.64, 2.42, 12.45], [0.0, 3.37, 13.4], [1.64, 0.95, 13.92], [0.0, 4.84, 14.87], [1.64, 3.89, 15.82], [0.0, 1.47, 16.34], [1.64, 2.42, 17.29], [0.0, 3.37, 18.24], [1.64, 0.95, 18.76], [0.0, 4.84, 19.71], [1.63, 3.82, 20.61], [0.0, 1.41, 21.28], [1.66, 2.45, 22.14], [-0.04, 3.3, 23.16], [1.81, 1.28, 23.84], [0.15, 0.16, 24.14], [1.56, 4.05, 25.66], [0.0, 6.31, 6.67], [1.64, 7.25, 7.62], [0.0, 8.2, 8.57], [1.64, 5.78, 9.09], [0.0, 9.67, 10.04], [1.64, 8.72, 10.98], [0.0, 6.31, 11.51], [1.64, 7.25, 12.45], [0.0, 8.2, 13.4], [1.64, 5.78, 13.92], [0.0, 9.67, 14.87], [1.64, 8.72, 15.82], [0.0, 6.31, 16.34], [1.64, 7.25, 17.29], [0.0, 8.2, 18.24], [1.64, 5.78, 18.76], [0.0, 0.0, 19.71], [1.67, 8.75, 20.69], [0.16, 6.26, 21.2], [1.68, 7.44, 22.34], [-0.17, 8.41, 22.7], [1.45, 5.77, 23.66], [-0.1, 4.7, 24.63], [1.67, 8.46, 24.4], [3.29, 1.47, 6.67], [4.93, 2.42, 7.62], [3.29, 3.37, 8.57], [4.93, 0.95, 9.09], [3.29, 4.84, 10.04], [4.93, 3.89, 10.98], [3.29, 1.47, 11.51], [4.93, 2.42, 12.45], [3.29, 3.37, 13.4], [4.93, 0.95, 13.92], [3.29, 4.84, 14.87], [4.93, 3.89, 15.82], [3.29, 1.47, 16.34], [4.93, 2.42, 17.29], [3.29, 3.37, 18.24], [4.93, 0.95, 18.76], [3.29, 4.84, 19.71], [4.95, 3.91, 20.68], [3.27, 1.5, 21.17], [4.89, 2.42, 22.13], [3.29, 3.54, 23.02], [4.82, 1.04, 23.64], [3.57, -0.37, 24.73], [4.75, 4.03, 25.65], [3.29, 6.31, 6.67], [4.93, 7.25, 7.62], [3.29, 8.2, 8.57], [4.93, 5.78, 9.09], [3.29, 9.67, 10.04], [4.93, 8.72, 10.98], [3.29, 6.31, 11.51], [4.93, 7.25, 12.45], [3.29, 8.2, 13.4], [4.93, 5.78, 13.92], [3.29, 9.67, 14.87], [4.93, 8.72, 15.82], [3.29, 6.31, 16.34], [4.93, 7.25, 17.29], [3.29, 8.2, 18.24], [4.93, 5.78, 18.76], [3.29, 0.0, 19.71], [4.92, 8.6, 20.45], [3.19, 6.21, 21.29], [4.99, 7.11, 21.9], [3.59, 8.25, 22.9], [5.04, 5.75, 23.58], [3.24, 5.03, 24.4], [5.5, 9.21, 25.54], [5.59, 3.74, 46.76], [0.52, 2.42, 45.85], [5.9, 10.28, 45.5], [6.29, 6.15, 44.82], [4.06, 3.57, 45.27], [4.29, 1.51, 44.42], [0.68, 3.33, 43.83], [5.18, 3.23, 43.26], [1.28, 10.05, 42.97], [3.86, 6.95, 42.91], [1.84, 6.92, 42.2], [4.94, 8.65, 41.93], [5.16, 6.53, 41.11], [2.67, 3.86, 41.03], [3.5, 9.62, 40.65], [2.25, 7.86, 40.23], [0.45, 1.64, 40.07], [3.75, 6.47, 39.46], [5.53, 3.03, 39.29], [0.21, 4.79, 38.87], [5.95, 8.72, 38.48], [1.87, 1.7, 38.44], [1.63, 3.8, 37.59], [5.16, 2.06, 37.34], [0.6, 2.08, 36.61], [4.56, 5.13, 36.47], [1.96, 8.2, 36.35], [3.98, 8.21, 35.62], [0.93, 6.48, 35.37], [0.68, 8.59, 34.53], [3.19, 1.56, 34.49], [2.34, 5.5, 34.08], [3.6, 7.26, 33.66], [5.38, 3.81, 33.5], [2.1, 8.65, 32.9], [0.31, 2.42, 32.73], [5.58, 0.69, 32.33], [6.47, 6.39, 31.9], [3.99, 3.79, 31.84], [4.19, 1.67, 31.0], [0.74, 3.36, 30.76], [5.3, 3.36, 30.04], [1.19, 9.91, 30.0], [4.07, 7.2, 29.58], [1.96, 6.9, 29.16], [4.76, 8.99, 28.4], [5.07, 6.96, 27.54], [3.04, 4.0, 27.7], [3.0, 9.8, 27.39], [1.84, 7.9, 27.22], [3.42, 6.86, 26.16]], "largest_force_eV_per_A": 0.044}, "notes_on_the_results": {"warnings": ["Ba₃P₁₄'s bare levels, and so the dipole, are those of its partly filled plane, and may be far from a real surface's. So may the line-up, where the crystals hardly bond."]}, "run_times": ["structure search with the learned potential PET-MAD and D3 (147 atoms): 401 s on 16 vCPUs (AMD EPYC).", "r²SCAN+rVV10 potentials and edges of a bulk crystal in our DFT code, 2 runs (6 to 34 atoms): 6 to 13 s each on 16 vCPUs (AMD EPYC).", "HSE06 band edges of a bulk crystal in our DFT code (6 atoms): 20 s on 16 vCPUs (Intel Xeon).", "HSE06 band edges of a bulk crystal in our DFT code (34 atoms): 10 s on 60 vCPUs (AMD EPYC).", "r²SCAN+rVV10 relaxation of a slab in our DFT code, 5 runs (51 to 147 atoms): 50 to 4,112 s each on 16 vCPUs (AMD EPYC, Intel Xeon).", "r²SCAN+rVV10 single point of a slab in our DFT code, 3 runs (51 to 147 atoms): 26 to 294 s each on 16 vCPUs (AMD EPYC, Intel Xeon)."]}